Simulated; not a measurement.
{"series": "F in silicides, between the sites", "what_changes": "the host", "about": "These values are gathered from the members' own records, and the series may have further members that aren't given here. A pair of members is compared in the methods that have both. The methods disagree on it if two put it in opposite orders, each by more than any stated margin, and it's otherwise too close to tell if one is within that margin. Signs are counted likewise. A percentage is null where the mean size is within the margin. Agreement between methods doesn't show that they're right.", "quantities": [{"quantity": "the static solution energy from the guest's element, in eV", "methods_and_checks": ["The guest's element is taken as F₂ gas. Calculated in VASP, in an ideal crystal, at r²SCAN's structures, which began from learned potentials' searches. The other methods are single points. We found no sound measurement for this sort of guest and host, so these values are unchecked."], "members": [{"member": "C49 TiSi₂", "r²SCAN": 0.35, "r²SCAN+rVV10": 0.31, "PBEsol": 0.6, "RPBE": 0.74}, {"member": "TiSi", "r²SCAN": -0.57, "PBEsol": -0.42, "RPBE": -0.07}, {"member": "TiSi₂", "r²SCAN": -0.17, "r²SCAN+rVV10": -0.22, "PBEsol": 0.1, "RPBE": 0.35}, {"member": "Ti₅Si₃", "r²SCAN": -4.25, "r²SCAN+rVV10": -4.37, "PBEsol": -3.94, "RPBE": -3.43}, {"member": "VSi₂", "r²SCAN": 1.39, "r²SCAN+rVV10": 1.33, "PBEsol": 1.48, "RPBE": 1.75}, {"member": "CoSi", "note": "Its own record lists a doubt.", "RPBE": 2.95}, {"member": "CoSi₂", "r²SCAN": -0.72, "r²SCAN+rVV10": -0.8, "PBEsol": -0.58, "RPBE": -0.27}, {"member": "NiSi", "r²SCAN": 0.55, "r²SCAN+rVV10": 0.53, "PBEsol": 0.85, "RPBE": 0.85}, {"member": "NiSi₂", "r²SCAN": -0.3, "r²SCAN+rVV10": -0.43, "PBEsol": -0.54, "RPBE": -0.04}, {"member": "Ni₂Si", "r²SCAN": 1.06, "r²SCAN+rVV10": 1.03, "PBEsol": 1.3, "RPBE": 1.27}, {"member": "Ni₃Si", "note": "Its own record lists a doubt.", "r²SCAN": 1.72, "r²SCAN+rVV10": 1.71, "PBEsol": 1.96, "RPBE": 1.9}, {"member": "ZrSi₂", "r²SCAN": -0.93, "r²SCAN+rVV10": -0.97, "PBEsol": -0.45, "RPBE": -0.3}, {"member": "MoSi₂", "note": "Its own record lists a doubt.", "r²SCAN": 2.34, "r²SCAN+rVV10": 2.32, "PBEsol": 2.53, "RPBE": 2.76}, {"member": "Mo₃Si", "r²SCAN": 1.96, "r²SCAN+rVV10": 1.92, "PBEsol": 2.14, "RPBE": 2.39}, {"member": "CsCl-type RuSi", "r²SCAN": 2.32, "r²SCAN+rVV10": 2.33, "PBEsol": 2.63, "RPBE": 2.66}, {"member": "Pd₂Si", "r²SCAN": -1.31, "r²SCAN+rVV10": -1.28, "PBEsol": -0.68, "RPBE": -0.87}, {"member": "TaSi₂", "r²SCAN": 0.91, "r²SCAN+rVV10": 0.85, "PBEsol": 1.05, "RPBE": 1.34}, {"member": "WSi₂", "note": "Its own record lists a doubt.", "r²SCAN+rVV10": 2.81, "PBEsol": 2.92, "RPBE": 3.2}, {"member": "IrSi", "r²SCAN": 0.46, "r²SCAN+rVV10": 0.46, "PBEsol": 0.71, "RPBE": 0.9}]}, {"quantity": "the static migration barrier in the easiest direction, in eV", "methods_and_checks": ["Calculated in VASP, in an ideal crystal, at r²SCAN's structures, which began from learned potentials' searches. The other methods are single points. We found no sound measurement for this sort of guest and host, so these values are unchecked."], "members": [{"member": "C49 TiSi₂", "note": "With vacancies in equilibrium, r²SCAN has at most about 10^-13 of the guests as interstitials at 400 °C.", "r²SCAN": 0.43, "r²SCAN+rVV10": 0.43, "PBEsol": 0.39, "RPBE": 0.38}, {"member": "TiSi", "note": "With vacancies in equilibrium, r²SCAN has at most about 10^-6 of the guests as interstitials at 400 °C.", "r²SCAN": 0.79, "r²SCAN+rVV10": 0.83, "PBEsol": 0.84, "RPBE": 0.71}, {"member": "TiSi₂", "note": "With vacancies in equilibrium, r²SCAN has at most about 10^-4 of the guests as interstitials at 400 °C.", "r²SCAN": 0.33, "r²SCAN+rVV10": 0.33, "PBEsol": 0.29, "RPBE": 0.27}, {"member": "Ti₅Si₃", "r²SCAN": 1.87, "r²SCAN+rVV10": 1.93, "PBEsol": 1.8, "RPBE": 1.57}, {"member": "VSi₂", "note": "With vacancies in equilibrium, r²SCAN has at most about 10^-7 of the guests as interstitials at 400 °C.", "r²SCAN": 0.55, "r²SCAN+rVV10": 0.54, "PBEsol": 0.45, "RPBE": 0.48}, {"member": "CoSi", "note": "With vacancies in equilibrium, r²SCAN has at most about 10^-13 of the guests as interstitials at 400 °C. Its own record lists a doubt.", "PBEsol": 0.52, "RPBE": 0.51}, {"member": "CoSi₂", "r²SCAN": 1.63, "r²SCAN+rVV10": 1.63, "PBEsol": 1.42, "RPBE": 1.39}, {"member": "NiSi", "note": "With vacancies in equilibrium, r²SCAN has at most about 10^-6 of the guests as interstitials at 400 °C.", "r²SCAN": 0.69, "r²SCAN+rVV10": 0.66, "PBEsol": 0.48, "RPBE": 0.62}, {"member": "NiSi₂", "note": "With vacancies in equilibrium, r²SCAN has at most about 10^-8 of the guests as interstitials at 400 °C.", "r²SCAN": 0.95, "r²SCAN+rVV10": 1.01, "PBEsol": 1.12, "RPBE": 0.88}, {"member": "Ni₂Si", "note": "With vacancies in equilibrium, r²SCAN has at most about 10^-6 of the guests as interstitials at 400 °C.", "r²SCAN": 0.35, "r²SCAN+rVV10": 0.36, "PBEsol": 0.34, "RPBE": 0.26}, {"member": "Ni₃Si", "note": "With vacancies in equilibrium, r²SCAN has at most about 10^-6 of the guests as interstitials at 400 °C. Its own record lists a doubt.", "r²SCAN": 1.04, "r²SCAN+rVV10": 1.07, "PBEsol": 0.89, "RPBE": 0.78}, {"member": "ZrSi₂", "note": "With vacancies in equilibrium, r²SCAN has at most about 10^-8 of the guests as interstitials at 400 °C.", "r²SCAN": 0.63, "r²SCAN+rVV10": 0.63, "PBEsol": 0.41, "RPBE": 0.49}, {"member": "MoSi₂", "note": "With vacancies in equilibrium, r²SCAN has at most about 10^-14 of the guests as interstitials at 400 °C. Its own record lists a doubt.", "r²SCAN": 0.56, "r²SCAN+rVV10": 0.54, "PBEsol": 0.37, "RPBE": 0.41}, {"member": "Mo₃Si", "note": "With vacancies in equilibrium, r²SCAN has at most about 10^-8 of the guests as interstitials at 400 °C.", "r²SCAN": 0.38, "r²SCAN+rVV10": 0.38, "PBEsol": 0.23, "RPBE": 0.25}, {"member": "CsCl-type RuSi", "note": "With vacancies in equilibrium, r²SCAN has at most about 10^-19 of the guests as interstitials at 400 °C.", "r²SCAN": 0.75, "r²SCAN+rVV10": 0.73, "PBEsol": 0.5, "RPBE": 0.61}, {"member": "Pd₂Si", "r²SCAN": 1.36, "r²SCAN+rVV10": 1.38, "PBEsol": 1.29, "RPBE": 1.33}, {"member": "TaSi₂", "note": "With vacancies in equilibrium, r²SCAN has at most about 10^-6 of the guests as interstitials at 400 °C.", "r²SCAN": 0.6, "r²SCAN+rVV10": 0.6, "PBEsol": 0.5, "RPBE": 0.52}, {"member": "WSi₂", "note": "With vacancies in equilibrium, r²SCAN has at most about 10^-18 of the guests as interstitials at 400 °C. Its own record lists a doubt.", "r²SCAN": 0.43, "r²SCAN+rVV10": 0.4, "PBEsol": 0.27, "RPBE": 0.24}, {"member": "IrSi", "note": "With vacancies in equilibrium, r²SCAN has at most about 10^-4 of the guests as interstitials at 400 °C. Its own record lists a doubt.", "r²SCAN": 0.51, "r²SCAN+rVV10": 0.47, "PBEsol": 0.41, "RPBE": 0.5}]}, {"quantity": "log₁₀ of a lone interstitial's diffusivity in m²/s, in the fastest direction at 400 °C, by transition-state theory with the guest's own vibrations", "methods_and_checks": ["Calculated in VASP, in an ideal crystal, at r²SCAN's structures, which began from learned potentials' searches. The other methods are single points. We found no sound measurement for this sort of guest and host, so these values are unchecked."], "members": [{"member": "C49 TiSi₂", "note": "With vacancies in equilibrium, r²SCAN has at most about 10^-13 of the guests as interstitials at 400 °C.", "r²SCAN": -9.8, "r²SCAN+rVV10": -9.9, "PBEsol": -9.5, "RPBE": -9.4}, {"member": "TiSi", "note": "With vacancies in equilibrium, r²SCAN has at most about 10^-6 of the guests as interstitials at 400 °C.", "r²SCAN": -12.3, "r²SCAN+rVV10": -12.5, "PBEsol": -12.7, "RPBE": -11.7}, {"member": "TiSi₂", "note": "With vacancies in equilibrium, r²SCAN has at most about 10^-4 of the guests as interstitials at 400 °C.", "r²SCAN": -9.5, "r²SCAN+rVV10": -9.5, "PBEsol": -9.0, "RPBE": -9.0}, {"member": "Ti₅Si₃", "r²SCAN": -20.7, "r²SCAN+rVV10": -21.1, "PBEsol": -20.2, "RPBE": -18.5}, {"member": "VSi₂", "note": "With vacancies in equilibrium, r²SCAN has at most about 10^-7 of the guests as interstitials at 400 °C.", "r²SCAN": -10.4, "r²SCAN+rVV10": -10.5}, {"member": "CoSi", "note": "With vacancies in equilibrium, r²SCAN has at most about 10^-13 of the guests as interstitials at 400 °C. Its own record lists a doubt.", "PBEsol": -10.4, "RPBE": -10.2}, {"member": "CoSi₂", "r²SCAN": -19.7, "r²SCAN+rVV10": -19.8, "PBEsol": -18.2, "RPBE": -17.9}, {"member": "NiSi", "note": "With vacancies in equilibrium, r²SCAN has at most about 10^-6 of the guests as interstitials at 400 °C.", "r²SCAN": -11.7, "r²SCAN+rVV10": -11.5, "PBEsol": -10.2, "RPBE": -11.2}, {"member": "NiSi₂", "note": "With vacancies in equilibrium, r²SCAN has at most about 10^-8 of the guests as interstitials at 400 °C.", "r²SCAN": -13.3, "r²SCAN+rVV10": -13.8, "PBEsol": -14.6, "RPBE": -12.8}, {"member": "Ni₂Si", "note": "With vacancies in equilibrium, r²SCAN has at most about 10^-6 of the guests as interstitials at 400 °C.", "r²SCAN": -9.7, "r²SCAN+rVV10": -9.7, "PBEsol": -9.5, "RPBE": -9.0}, {"member": "Ni₃Si", "note": "With vacancies in equilibrium, r²SCAN has at most about 10^-6 of the guests as interstitials at 400 °C. Its own record lists a doubt.", "r²SCAN": -13.7, "r²SCAN+rVV10": -13.9, "PBEsol": -12.8, "RPBE": -11.8}, {"member": "ZrSi₂", "note": "With vacancies in equilibrium, r²SCAN has at most about 10^-8 of the guests as interstitials at 400 °C.", "r²SCAN": -10.7, "r²SCAN+rVV10": -10.7, "PBEsol": -9.1, "RPBE": -9.6}, {"member": "MoSi₂", "note": "With vacancies in equilibrium, r²SCAN has at most about 10^-14 of the guests as interstitials at 400 °C. Its own record lists a doubt.", "r²SCAN": -10.6, "r²SCAN+rVV10": -10.4, "PBEsol": -9.3, "RPBE": -9.5}, {"member": "Mo₃Si", "note": "With vacancies in equilibrium, r²SCAN has at most about 10^-8 of the guests as interstitials at 400 °C.", "r²SCAN": -9.7, "r²SCAN+rVV10": -9.7, "PBEsol": -8.8, "RPBE": -8.9}, {"member": "CsCl-type RuSi", "note": "With vacancies in equilibrium, r²SCAN has at most about 10^-19 of the guests as interstitials at 400 °C.", "r²SCAN": -12.3, "r²SCAN+rVV10": -12.1, "PBEsol": -10.3, "RPBE": -11.1}, {"member": "Pd₂Si", "r²SCAN": -16.5, "r²SCAN+rVV10": -16.7, "PBEsol": -16.0, "RPBE": -16.3}, {"member": "TaSi₂", "note": "With vacancies in equilibrium, r²SCAN has at most about 10^-6 of the guests as interstitials at 400 °C.", "r²SCAN": -10.9, "r²SCAN+rVV10": -10.9, "PBEsol": -10.4, "RPBE": -10.4}, {"member": "WSi₂", "note": "With vacancies in equilibrium, r²SCAN has at most about 10^-18 of the guests as interstitials at 400 °C. Its own record lists a doubt.", "r²SCAN": -9.8, "r²SCAN+rVV10": -9.7, "PBEsol": -8.8, "RPBE": -8.7}, {"member": "IrSi", "note": "With vacancies in equilibrium, r²SCAN has at most about 10^-4 of the guests as interstitials at 400 °C. Its own record lists a doubt.", "r²SCAN": -11.1, "r²SCAN+rVV10": -10.9, "PBEsol": -10.3}]}]}